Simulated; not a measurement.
{"series": "Co clusters on Cu(111)", "what_changes": "the number of atoms", "about": "These values are gathered from the members' own records, and the series may have further members that aren't given here. A pair of members is compared in the methods that have both. The methods disagree on it if two put it in opposite orders, each by more than any stated margin, and it's otherwise too close to tell if one is within that margin. Signs are counted likewise. A percentage is null where the mean size is within the margin. Agreement between methods doesn't show that they're right.", "quantities": [{"quantity": "binding of the last atom, against a lone adatom, in eV", "methods_and_checks": ["Slab DFT in our DFT code, on the lowest flat and heaped clusters that a search with learned potentials and DFT found. Each semilocal method relaxed those, and any hybrid's or VASP's values are single points. A positive binding is a gain. One that breaks or much stretches a bond of the slab counts as reacted, and is used only where no other was found, or where most clusters react. A cluster is heaped if an atom sits on top of others, or stands over 1.2 Å above one and clearly further from the slab, so an upright one counts. Any other is called flat, and can be tilted, puckered or even three-dimensional. Either may be a saddle. This method missed our own marks against measurements. In r²SCAN+rVV10, dimers' binding on metals had a median error of 47% (0.09 eV; always guessing the measured median gives 34%), too strong in 6 of 14, with the right sign in 10 of 11 changes over 0.1 eV. Lone atoms' binding, nearly all on metals, had a median error of 26% (0.53 eV; always guessing the measured median gives 15%), too strong in 21 of 26, with the right sign in 48 of 62 changes over 0.1 eV. Whether the flat cluster of six is the lower gave the observed wetting in 50 of 59 pairs, and wrongly said 'wets' in 9 and 'does not wet' in 0, while guessing that metals alone are wetted gets 50. No nitride, silica or passivated face was among these. The search can miss a form's lowest cluster, and the slab, its mesh or a sheet's cell can be too small. A search of twice the effort from another seed, on 25 random pairs whose surface mostly stays intact, ended over 0.1 eV lower for 8 of 129 structures and as much higher for 1 (by at most 1.2 eV, or 11% of that one's binding against free atoms). It found 6 forms that the first hadn't, and missed 3. With a denser mesh (and a metal one layer thicker) or a wider sheet, the binding per atom of 12 clusters of four against free atoms moved by at most 0.09 eV (2%). Heaped less flat moved by at most 0.11 eV (10% of its mean size), but for one case whose new search missed the lowest heap, by 2.0 eV."], "members": [{"member": "2 atoms", "r²SCAN+rVV10": 0.38, "RPBE": 0.57}, {"member": "3 atoms", "r²SCAN+rVV10": 0.72, "RPBE": 0.98}, {"member": "4 atoms", "r²SCAN+rVV10": 0.77, "RPBE": 1.05}, {"member": "5 atoms", "r²SCAN+rVV10": 0.88, "RPBE": 1.11}, {"member": "6 atoms", "r²SCAN+rVV10": 0.89, "RPBE": 1.0}], "agreement": {"margin": 0.05, "RPBE against r²SCAN+rVV10": {"on_each_member's_sign": {"agree": 5, "disagree": 0}, "on_each_pair's_order": {"agree": 6, "disagree": 0, "too_close_to_tell": 4}, "mean_difference": 0.214, "mean_absolute_difference_as_percent_of_the_mean_size": 29.4, "mean_absolute_difference_in_changes_between_members_as_percent_of_their_mean_size": 34.7}}}, {"quantity": "energy per atom over the bulk metal, in eV", "methods_and_checks": ["Slab DFT in our DFT code, on the lowest flat and heaped clusters that a search with learned potentials and DFT found. Each semilocal method relaxed those, and any hybrid's or VASP's values are single points. A positive binding is a gain. One that breaks or much stretches a bond of the slab counts as reacted, and is used only where no other was found, or where most clusters react. A cluster is heaped if an atom sits on top of others, or stands over 1.2 Å above one and clearly further from the slab, so an upright one counts. Any other is called flat, and can be tilted, puckered or even three-dimensional. Either may be a saddle. This method missed our own marks against measurements. In r²SCAN+rVV10, dimers' binding on metals had a median error of 47% (0.09 eV; always guessing the measured median gives 34%), too strong in 6 of 14, with the right sign in 10 of 11 changes over 0.1 eV. Lone atoms' binding, nearly all on metals, had a median error of 26% (0.53 eV; always guessing the measured median gives 15%), too strong in 21 of 26, with the right sign in 48 of 62 changes over 0.1 eV. Whether the flat cluster of six is the lower gave the observed wetting in 50 of 59 pairs, and wrongly said 'wets' in 9 and 'does not wet' in 0, while guessing that metals alone are wetted gets 50. No nitride, silica or passivated face was among these. The search can miss a form's lowest cluster, and the slab, its mesh or a sheet's cell can be too small. A search of twice the effort from another seed, on 25 random pairs whose surface mostly stays intact, ended over 0.1 eV lower for 8 of 129 structures and as much higher for 1 (by at most 1.2 eV, or 11% of that one's binding against free atoms). It found 6 forms that the first hadn't, and missed 3. With a denser mesh (and a metal one layer thicker) or a wider sheet, the binding per atom of 12 clusters of four against free atoms moved by at most 0.09 eV (2%). Heaped less flat moved by at most 0.11 eV (10% of its mean size), but for one case whose new search missed the lowest heap, by 2.0 eV."], "members": [{"member": "2 atoms", "r²SCAN+rVV10": 1.57, "RPBE": 1.67}, {"member": "3 atoms", "r²SCAN+rVV10": 1.39, "RPBE": 1.43}, {"member": "4 atoms", "r²SCAN+rVV10": 1.29, "RPBE": 1.3}, {"member": "5 atoms", "r²SCAN+rVV10": 1.2, "RPBE": 1.21}, {"member": "6 atoms", "r²SCAN+rVV10": 1.15, "RPBE": 1.17}], "agreement": {"margin": 0.04, "RPBE against r²SCAN+rVV10": {"on_each_member's_sign": {"agree": 5, "disagree": 0}, "on_each_pair's_order": {"agree": 9, "disagree": 0, "too_close_to_tell": 1}, "mean_difference": 0.036, "mean_absolute_difference_as_percent_of_the_mean_size": 2.7, "mean_absolute_difference_in_changes_between_members_as_percent_of_their_mean_size": 20.4}}}, {"quantity": "heaped less flat, for the whole cluster (positive if flat is lower), in eV", "methods_and_checks": ["Slab DFT in our DFT code, on the lowest flat and heaped clusters that a search with learned potentials and DFT found. Each semilocal method relaxed those, and any hybrid's or VASP's values are single points. A positive binding is a gain. One that breaks or much stretches a bond of the slab counts as reacted, and is used only where no other was found, or where most clusters react. A cluster is heaped if an atom sits on top of others, or stands over 1.2 Å above one and clearly further from the slab, so an upright one counts. Any other is called flat, and can be tilted, puckered or even three-dimensional. Either may be a saddle. This method missed our own marks against measurements. In r²SCAN+rVV10, dimers' binding on metals had a median error of 47% (0.09 eV; always guessing the measured median gives 34%), too strong in 6 of 14, with the right sign in 10 of 11 changes over 0.1 eV. Lone atoms' binding, nearly all on metals, had a median error of 26% (0.53 eV; always guessing the measured median gives 15%), too strong in 21 of 26, with the right sign in 48 of 62 changes over 0.1 eV. Whether the flat cluster of six is the lower gave the observed wetting in 50 of 59 pairs, and wrongly said 'wets' in 9 and 'does not wet' in 0, while guessing that metals alone are wetted gets 50. No nitride, silica or passivated face was among these. The search can miss a form's lowest cluster, and the slab, its mesh or a sheet's cell can be too small. A search of twice the effort from another seed, on 25 random pairs whose surface mostly stays intact, ended over 0.1 eV lower for 8 of 129 structures and as much higher for 1 (by at most 1.2 eV, or 11% of that one's binding against free atoms). It found 6 forms that the first hadn't, and missed 3. With a denser mesh (and a metal one layer thicker) or a wider sheet, the binding per atom of 12 clusters of four against free atoms moved by at most 0.09 eV (2%). Heaped less flat moved by at most 0.11 eV (10% of its mean size), but for one case whose new search missed the lowest heap, by 2.0 eV."], "members": [{"member": "3 atoms", "r²SCAN+rVV10": 1.21}, {"member": "4 atoms", "r²SCAN+rVV10": 0.67, "RPBE": 0.36}, {"member": "5 atoms", "r²SCAN+rVV10": 0.34, "RPBE": -0.15}, {"member": "6 atoms", "r²SCAN+rVV10": 0.25, "RPBE": -0.02}], "agreement": {"margin": 0.05, "RPBE against r²SCAN+rVV10": {"on_each_member's_sign": {"agree": 1, "disagree": 1, "too_close_to_tell": 1}, "on_each_pair's_order": {"agree": 2, "disagree": 1}, "mean_difference": -0.357, "mean_absolute_difference_as_percent_of_the_mean_size": 84.9, "mean_absolute_difference_in_changes_between_members_as_percent_of_their_mean_size": 52.4}}}]}